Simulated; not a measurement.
{"formula": "Sr2RhZrO6", "space_group": "P-1", "property": "phonon spectrum", "method": {"name": "harmonic phonons by finite displacements in r²SCAN", "program": "Our DFT code for the forces and phonopy 4.13 for the interpolation, with our own scripts for the force constants and sums", "known_error": "In our tests of r²SCAN, 11 of 136 crystals with a measured structure had an imaginary mode, and in 7 crystals whose lowest mode was at 20i to 73i cm⁻¹, VASP's lay within 9 cm⁻¹ of it."}, "notes": ["The force constants are from frozen waves at 8 distinct wavevectors, on a superlattice that is at least 11 Å across. The softest waves were calculated again with more k-points.", "The electrons are smeared by 0.15 eV, which weakens any anomaly that comes from the Fermi surface.", "The zone's boundary is listed only where a wave doubles the cell.", "The k-points can move a metal's low modes far: in our tests a denser mesh raised one by half in one metal, and made a large imaginary one real in another.", "The spectrum is that of this magnetic state, and weak moments that the real metal lacks could hide an instability.", "The dispersion's lines are in the reciprocal axes of the conventional cell, and run from Γ up to the wave that doubles the primitive cell. A point with * is interpolated, which is least sure for the lowest branches, and can make a real mode imaginary.", "A negative frequency is an imaginary one.", "Wavevectors q are in the reciprocal axes of the conventional cell.", "The remaining notes are on the crystal's structure and ground state.", "The crystal's structure is within 0.1 Å of space group C2/m.", "Without a U, r²SCAN can turn an insulating oxide or halide with moments into a metal.", "r²SCAN can give a metal moments that are too large, or that the real one lacks, and can choose the wrong order."], "caution": "Some of these results are doubtful; see the notes after them.", "structure": {"cell": {"a": 5.666, "b": 5.664, "c": 5.673, "alpha": 60.14, "beta": 60.51, "gamma": 59.95}, "sites": [["Sr", "2i", 0.2526, 0.2508, 0.2449], ["Rh", "1a", 0, 0, 0], ["Zr", "1h", 0.5, 0.5, 0.5], ["O", "2i", 0.1886, 0.7594, 0.3001], ["O", "2i", 0.2754, 0.7236, 0.7868], ["O", "2i", 0.2726, 0.2174, 0.7826]], "relaxed_in": "r²SCAN", "starting_structure": "a guess, made by putting other elements into another crystal's structure, and relaxing or resizing it with learned potentials"}, "values": {"has_imaginary_modes": true, "most_imaginary_frequency_cm-1": -45, "most_imaginary_at": "q = (1/2, 0, 1/2)", "highest_frequency_cm-1": 804, "optical_frequencies_at_gamma_cm-1": [53, 63, 122, 125, 129, 130, 135, 151, 182, 270, 273, 277, 281, 285, 318, 362, 366, 369, 375, 380, 388, 569, 570, 581, 597, 597, 802], "frequencies_at_zone_boundary_cm-1": {"q = (1/2, 0, 1/2)": [-45, 83, 93, 112, 113, 129, 134, 136, 144, 170, 230, 235, 248, 270, 274, 278, 306, 306, 325, 326, 379, 397, 412, 434, 487, 560, 562, 573, 586, 772], "q = (1/2, 0, 0)": [74, 90, 101, 105, 113, 117, 136, 163, 181, 182, 191, 224, 231, 244, 248, 252, 291, 320, 326, 340, 365, 376, 390, 444, 536, 554, 600, 616, 619, 796], "q = (0, 0, 1/2)": [76, 94, 95, 101, 107, 124, 154, 155, 165, 183, 190, 228, 230, 243, 248, 257, 303, 306, 325, 338, 372, 378, 386, 445, 547, 551, 600, 618, 618, 796], "q = (0, 1/2, 0)": [78, 95, 101, 107, 109, 125, 152, 162, 181, 182, 205, 223, 230, 245, 249, 273, 307, 318, 319, 327, 361, 383, 394, 432, 543, 550, 590, 616, 620, 795], "q = (0, 1/2, 1/2)": [78, 90, 98, 99, 99, 112, 137, 143, 152, 174, 229, 247, 252, 266, 269, 285, 295, 299, 315, 334, 384, 387, 410, 438, 527, 562, 564, 573, 601, 770], "q = (1/2, 1/2, 1/2)": [79, 93, 100, 107, 111, 124, 152, 162, 179, 182, 207, 223, 230, 245, 249, 274, 308, 317, 320, 328, 360, 383, 395, 431, 543, 550, 590, 616, 620, 795], "q = (1/2, 1/2, 0)": [89, 91, 96, 98, 99, 109, 138, 142, 156, 175, 230, 245, 249, 264, 266, 288, 295, 299, 314, 333, 384, 386, 410, 438, 547, 563, 564, 574, 601, 770]}, "dispersion_cm-1": {"(ζ, 0, 0)": {"ζ = 0": [0, 0, 0, 53, 63, 122, 125, 129, 130, 135, 151, 182, 270, 273, 277, 281, 285, 318, 362, 366, 369, 375, 380, 388, 569, 570, 581, 597, 597, 802], "ζ = 1/4*": [59, 64, 100, 106, 109, 114, 123, 126, 138, 145, 154, 199, 262, 265, 266, 278, 287, 322, 341, 352, 357, 374, 389, 422, 548, 563, 590, 608, 612, 798], "ζ = 1/2": [74, 90, 101, 105, 113, 117, 136, 163, 181, 182, 191, 224, 231, 244, 248, 252, 291, 320, 326, 340, 365, 376, 390, 444, 536, 554, 600, 616, 619, 796]}, "(0, ζ, 0)": {"ζ = 0": [0, 0, 0, 53, 63, 122, 125, 129, 130, 135, 151, 182, 270, 273, 277, 281, 285, 318, 362, 366, 369, 375, 380, 388, 569, 570, 581, 597, 597, 802], "ζ = 1/4*": [62, 64, 90, 105, 111, 124, 128, 133, 140, 146, 163, 198, 260, 265, 272, 286, 290, 313, 342, 351, 355, 382, 394, 410, 554, 563, 582, 608, 611, 797], "ζ = 1/2": [78, 95, 101, 107, 109, 125, 152, 162, 181, 182, 205, 223, 230, 245, 249, 273, 307, 318, 319, 327, 361, 383, 394, 432, 543, 550, 590, 616, 620, 795]}, "(0, 0, ζ)": {"ζ = 0": [0, 0, 0, 53, 63, 122, 125, 129, 130, 135, 151, 182, 270, 273, 277, 281, 285, 318, 362, 366, 369, 375, 380, 388, 569, 570, 581, 597, 597, 802], "ζ = 1/4*": [59, 64, 104, 104, 111, 114, 127, 130, 138, 140, 152, 198, 258, 265, 270, 278, 295, 313, 342, 349, 365, 377, 385, 422, 557, 560, 594, 606, 610, 796], "ζ = 1/2": [76, 94, 95, 101, 107, 124, 154, 155, 165, 183, 190, 228, 230, 243, 248, 257, 303, 306, 325, 338, 372, 378, 386, 445, 547, 551, 600, 618, 618, 796]}}, "density_of_states": {"bin_width_cm-1": 50, "percent_of_modes": [0, 9, 15, 11, 8, 12, 10, 8, 6, 0, 3, 9, 4, 0, 0, 3, 0], "percent_imaginary": 0.1}, "mean_frequency_cm-1": null, "zero_point_energy_meV_per_atom": null, "vibrational_entropy_J_per_K_mol_atoms": null, "isochoric_heat_capacity_J_per_K_mol_atoms": null}, "ground_state": {"method": "r²SCAN", "program": "our DFT code", "energy_above_hull_meV_per_atom": 0, "magnetic_order": "ferromagnetic"}, "notes_on_the_results": {"notes": ["There are imaginary modes at 1 of the 8 wavevectors that were calculated. The lowest calculated mode is 45i cm⁻¹ at q = (1/2, 0, 1/2). It has 62% of its kinetic energy on O and 38% on Sr. O moves furthest. So in r²SCAN the crystal would distort at 0 K, but that functional can invent such a mode in a magnetic metal. In our test it gave a stable ferromagnet (hcp Co) a mode of about 250i cm⁻¹ in two codes, where PBEsol has a real one at 266 cm⁻¹.", "The sums over the modes don't count as values, since they need every mode to be real. With every imaginary mode taken as a real one of the same size, the sums over the zone give a mean frequency of 306 cm⁻¹, a zero-point energy of 56.9 meV per atom, and at 298 K an entropy of 22.8 and a heat capacity of 20.3 J/(K·mol of atoms). The lowest gap in the spectrum runs from 445 to 487 cm⁻¹.", "It's calculated as a metal, without LO–TO splitting, so if the real crystal has a gap, the top of each band of modes may be too low.", "The forces are those of its calculated ferromagnetic order at 0 K.", "The remaining notes are on the crystal's structure and ground state.", "The ground state leaves out spin–orbit coupling, which is strong on Rh, and can change or remove the moments, and with them the order and any gap."]}, "run_times": {"this_property": ["Our DFT code, r²SCAN single point, 170 runs (spin-polarised): from 19 s (10 atoms, 8×8×8 k-mesh) to 4.4 min (20 atoms, 840 k-points) on 16 vCPUs, summing to 3.3 h.", "phonopy, phonon spectrum and thermal properties from given force constants (10 atoms): 2 s on 4 vCPUs (Intel Xeon).", "phonopy, phonon density of states from given force constants (10 atoms): 2 s on 4 vCPUs (Intel Xeon).", "phonopy, phonon dispersion from given force constants (10 atoms): 1 s on 4 vCPUs (Intel Xeon).", "Together these used 53 vCPU-hours."]}}